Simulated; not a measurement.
{"series": "Adsorption of the methylsilanes on a free sheet of graphene", "what_changes": "the number of methyl groups", "about": "These values are gathered from the members' own records, and the series may have further members that aren't given here. A pair of members is compared in the methods that have both. The methods disagree on it if two put it in opposite orders, each by more than any stated margin, and it's otherwise too close to tell if one is within that margin. Signs are counted likewise. A percentage is null where the mean size is within the margin. Agreement between methods doesn't show that they're right.", "quantities": [{"quantity": "adsorption energy, in eV", "methods_and_checks": ["Plane-wave PAW DFT, with one adsorbate in a periodic slab's cell. A learned potential proposed the poses, r²SCAN+rVV10 relaxed the best, and the other functionals took its lowest structure, which they relaxed again on metals and left as it was elsewhere, so another form may be lower in them. Each value is for the lowest structure found in which the adsorbate stays whole, counted from the clean slab and the free adsorbate, and is negative for binding. A member that reacted in every start, or in effect in its lowest structure, is missing. Reactions weren't searched for and no barrier was calculated, so a member with no remark on a lower product may be only metastable too. Members can also differ in their cell, as each one's coverage shows, and unlike surfaces in their slab's thickness and in how fully they're ended."], "members": [{"member": "SiH4", "note": "0.8 per nm²; no bond to the surface; its class is unchecked against measurements", "r²SCAN+rVV10": -0.21, "rev-vdW-DF2": -0.21, "RPBE-D3": -0.2}, {"member": "SiHMe3", "note": "0.8 per nm²; no bond to the surface; its class is unchecked against measurements", "r²SCAN+rVV10": -0.32, "rev-vdW-DF2": -0.33, "RPBE-D3": -0.36}, {"member": "SiMe4", "note": "0.8 per nm²; no bond to the surface; its class is unchecked against measurements", "r²SCAN+rVV10": -0.33, "rev-vdW-DF2": -0.33, "RPBE-D3": -0.36}], "agreement": {"margin": 0.05, "all methods": {"on_each_member's_sign": {"agree": 3, "disagree": 0}, "on_each_pair's_order": {"agree": 2, "disagree": 0, "too_close_to_tell": 1}}, "rev-vdW-DF2 against r²SCAN+rVV10": {"on_each_member's_sign": {"agree": 3, "disagree": 0}, "on_each_pair's_order": {"agree": 2, "disagree": 0, "too_close_to_tell": 1}, "mean_difference": -0.00333, "mean_absolute_difference_as_percent_of_the_mean_size": 1.2, "mean_absolute_difference_in_changes_between_members_as_percent_of_their_mean_size": 8.3}, "RPBE-D3 against r²SCAN+rVV10": {"on_each_member's_sign": {"agree": 3, "disagree": 0}, "on_each_pair's_order": {"agree": 2, "disagree": 0, "too_close_to_tell": 1}, "mean_difference": -0.02, "mean_absolute_difference_as_percent_of_the_mean_size": 9.3, "mean_absolute_difference_in_changes_between_members_as_percent_of_their_mean_size": 41.7}}}]}